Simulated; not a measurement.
{"material": "F-43m BeS(110) on P4₂/mnm TiO₂(100)", "family": "junctions of semiconductors and insulators", "design": {"substrate": "TiO2", "film": "BeS", "fit": 1}, "method": "One abrupt interface between two stoichiometric slabs in vacuum, at 0 K, with the film strained to the substrate. Indices are on the axes of each space group's standard setting. Each crystal was relaxed beforehand in r²SCAN+rVV10 in VASP. The learned potential PET-MAD ranked its faces and endings, and with D3 chose the arrangement, and but for magnetic metals and some other magnets set the film's thinning and inner displacements and each slab's far face, which DFT holds as they are. r²SCAN+rVV10 in our DFT code (PAW, 480 eV, dipole correction) relaxed up to 6 Å on each side of the interface, and the same atoms of each slab alone, for up to three pairs of endings. The values are those of the pair with the highest work of separation less the cost of its two cuts, which is the potential's less what the bare slabs gain in DFT. Band edges are those of the unstrained bulk crystals in HSE06, plus any spin–orbit shift from r²SCAN in VASP, lined up by the atoms' potentials in each slab's middle, and followed to the interface along any field there.", "check_against_measurements": {"summary": "The valence offsets were compared with published measurements on 103 pairs, whatever face was measured, and the conduction offsets on 40, many of them derived from measured gaps. They were 0.91 and 0.93 eV off (root mean square). Half of the valence offsets were within 0.38 eV, but 19 missed by over 1 eV, and the worst by 3.9 eV. Sorted afterwards, those with a face that is said to be made neutral by a partly filled plane, or with a warning of a field, did no better than predicting no change, and those with a gap of over 6 eV were about 1.2 eV off. The work and the dipole are unchecked. About a fifth of the library was added after this comparison: most of its magnets, ordered alloys and semimetals, every crystal of over 24 atoms, and those with Pr, Nd or a noble gas.", "properties": {"valence offset": {"bar": "missed, with a mean error in a change of 0.92 eV, against a bar of 0.35 and 1.76 for predicting no change", "least_change_taken_as_resolved": "0.95 eV"}, "conduction offset": {"bar": "missed, with a mean error in a change of 0.70 eV, against a bar of 0.35 and 1.42 for predicting no change", "least_change_taken_as_resolved": "0.95 eV"}}}, "known_limit": "Our DFT code often warns that a k-mesh, which is shifted off Γ, lacks the crystal's symmetry. For 107 bulk crystals with that warning, the HSE06 gaps were within 0.1 eV of VASP's. Its effect on the slabs is untested.", "warnings": ["Nothing tests how far the two crystals would react in time, or whether this interface could be grown. Other faces, endings or oxygen contents can give very different values."], "substrate": {"formula": "TiO2", "space_group": "P4_2/mnm", "lattice_lengths_A": [4.587, 4.587, 2.957], "face": "(100)", "cells_in_the_ending": 1, "outer_planes_before_relaxing": "O, Ti at 0.9 Å, O at 1.8 Å, O at 2.3 Å", "on_the_relaxed_bare_face": "each element's outermost atom lies at a depth of 0.0 Å for O and 1.0 Å for Ti", "hse06_gap_eV": 3.37, "r2scan_rvv10_gap_without_spin_orbit_coupling_eV": 2.21, "spin_orbit_coupling_included": false, "bare_ionisation_energy_eV": 8.38, "bare_electron_affinity_eV": 5.01}, "film": {"formula": "BeS", "space_group": "F-43m", "lattice_lengths_A": [4.865, 4.865, 4.865], "face": "(110)", "cells_in_the_ending": 1, "outer_planes_before_relaxing": "BeS, BeS at 1.7 Å", "on_the_relaxed_bare_face": "each element's outermost atom lies at a depth of 0.0 Å for S and 0.5 Å for Be", "note": "The lattice lengths are the unstrained crystal's, and the bare levels the strained film's.", "hse06_gap_eV": 4.08, "r2scan_rvv10_gap_without_spin_orbit_coupling_eV": 3.53, "spin_orbit_coupling_included": false, "bare_ionisation_energy_eV": 7.1, "bare_electron_affinity_eV": 3.02}, "fit": "5 cells of BeS(110) on 6 of TiO₂(100), with [1-12] along [001], in 81.4 Å² and 254 atoms; the film is strained by +2.3% and −4.9% in the plane and +0.0% along its normal", "values": {"valence_offset_eV": 1.59, "conduction_offset_eV": 2.29, "work_of_separation_J_per_m2": 0.32, "shortest_distance_across_A": 1.59, "interface_dipole_eV": 0.3, "alignment": "staggered (type II), with the lower conduction edge in TiO₂ and the higher valence edge in BeS"}, "standard_errors": {}, "definitions": {"valence_offset_eV": "The film's valence edge less the substrate's.", "conduction_offset_eV": "The film's conduction edge less the substrate's.", "work_of_separation_J_per_m2": "The energy to part the interface into two relaxed slabs, with the film still strained.", "shortest_distance_across_A": "The shortest distance between an atom of the substrate and one of the film.", "interface_dipole_eV": "How far joining raises the film's levels against the substrate's, from where a common vacuum level puts them."}, "search": ["the learned potential PET-MAD, with D3's dispersion, relaxed 32 placings, and has a work of separation of 0.43 J/m² for this one", "TiO₂ ends, before relaxing and in one cell of its face, in O, Ti at 0.9 Å, O at 1.8 Å, O at 2.3 Å", "BeS ends, before relaxing and in one cell of its face, in BeS, BeS at 1.7 Å"], "other_endings": [], "bonding": "shortest distance across 1.59 Å (Be–O, the film's atom first); contacts within 1.17 times their covalent radii and 0.7 Å of both atoms' shortest: Be–O 3.7 per nm² at 1.59–1.62 Å, S–Ti 3.7 per nm² at 2.66–2.84 Å", "structure": {"cell_A": [[-5.915, 0.0, 0.0], [-2.957, -13.762, 0.0], [0.0, 0.0, 50.4]], "symbols": "O Ti O O Ti O O Ti O O Ti O O Ti O O Ti O O Ti O O Ti O O Ti O O Ti O O Ti O O Ti O O Ti O O Ti O O Ti O O Ti O O Ti O O Ti O O Ti O O Ti O O Ti O O Ti O O Ti O O Ti O O Ti O O Ti O O Ti O O Ti O O Ti O O Ti O O Ti O O Ti O O Ti O O Ti O O Ti O O Ti O O Ti O O Ti O O Ti O O Ti O O Ti O O Ti O O Ti O O Ti O O Ti O O Ti O O Ti O O Ti O Be S Be S Be S Be S Be S Be S Be S Be S Be S Be S Be S Be S Be S Be S Be S Be S Be S Be S Be S Be S Be S Be S Be S Be S Be S Be S Be S Be S Be S Be S Be S Be S Be S Be S Be S Be S Be S Be S Be S Be S Be S Be S Be S Be S Be S Be S Be S Be S Be S Be S Be S Be S Be S Be S Be S", "substrate_atoms": 144, "positions_from_the_learned_potential_A": [[-5.92, -7.46, 6.75], [-4.44, -6.96, 7.73], [-5.91, -5.76, 8.51], [-4.44, -8.17, 9.1], [-5.92, -9.21, 9.97], [-4.44, -5.44, 10.86], [-5.91, -7.72, 11.38], [-4.44, -6.88, 12.28], [-5.91, -5.98, 13.18], [-4.44, -8.28, 13.68], [-5.91, -9.18, 14.58], [-4.44, -5.49, 15.47], [-5.91, -7.78, 15.97], [-4.44, -6.88, 16.87], [-5.91, -5.98, 17.77], [-4.44, -8.28, 18.27], [-5.91, -9.18, 19.16], [-4.45, -5.44, 20.05], [-5.94, -7.73, 20.56], [-4.44, -6.93, 21.46], [-5.99, -5.94, 22.39], [-4.33, -8.2, 22.7], [-5.94, -9.13, 23.68], [-4.38, -5.58, 24.38], [-5.92, -2.87, 6.75], [-4.44, -2.38, 7.73], [-5.91, -1.17, 8.51], [-4.44, -3.58, 9.1], [-5.92, -4.62, 9.97], [-4.44, -0.85, 10.86], [-5.91, -3.14, 11.38], [-4.44, -2.29, 12.28], [-5.91, -1.4, 13.18], [-4.44, -3.69, 13.68], [-5.91, -4.59, 14.58], [-4.44, -0.9, 15.47], [-5.91, -3.19, 15.97], [-4.44, -2.29, 16.87], [-5.91, -1.4, 17.77], [-4.44, -3.69, 18.27], [-5.91, -4.59, 19.16], [-4.43, -0.88, 20.07], [-5.94, -3.17, 20.61], [-4.46, -2.3, 21.46], [-5.9, -1.26, 22.25], [-4.6, -3.51, 23.04], [-5.94, -4.8, 23.86], [-4.63, -0.28, 24.87], [-2.96, -7.46, 6.75], [-7.4, -6.96, 7.73], [-2.95, -5.76, 8.51], [-7.39, -8.17, 9.1], [-2.97, -9.21, 9.97], [-1.48, -5.44, 10.86], [-2.96, -7.72, 11.38], [-1.48, -6.88, 12.28], [-2.96, -5.98, 13.18], [-7.39, -8.28, 13.68], [-2.96, -9.18, 14.58], [-1.48, -5.49, 15.47], [-2.96, -7.78, 15.97], [-1.48, -6.88, 16.87], [-2.96, -5.98, 17.77], [-7.39, -8.28, 18.27], [-2.96, -9.18, 19.16], [-1.47, -5.46, 20.06], [-2.94, -7.73, 20.53], [-1.49, -6.86, 21.37], [-2.95, -5.86, 22.2], [-7.42, -8.09, 23.0], [-2.83, -9.19, 23.82], [-1.78, -5.24, 24.74], [-2.96, -2.87, 6.75], [-1.48, -2.38, 7.73], [-2.95, -1.17, 8.51], [-1.48, -3.58, 9.1], [-2.97, -4.62, 9.97], [-1.48, -0.85, 10.86], [-2.96, -3.14, 11.38], [-1.48, -2.29, 12.28], [-2.96, -1.4, 13.18], [-1.48, -3.69, 13.68], [-2.96, -4.59, 14.58], [-1.48, -0.9, 15.47], [-2.96, -3.19, 15.97], [-1.48, -2.29, 16.87], [-2.96, -1.4, 17.77], [-1.48, -3.69, 18.27], [-2.96, -4.59, 19.16], [-1.5, -0.86, 20.08], [-2.97, -3.19, 20.65], [-1.5, -2.34, 21.54], [-3.04, -1.35, 22.44], [-1.45, -3.55, 22.95], [-3.08, -4.62, 23.54], [-1.38, -1.01, 24.4], [-5.92, -12.05, 6.75], [-4.44, -11.55, 7.73], [-5.91, -10.35, 8.51], [-4.44, -12.76, 9.1], [-2.97, -0.03, 9.97], [-4.44, -10.02, 10.86], [-5.91, -12.31, 11.38], [-4.44, -11.47, 12.28], [-5.91, -10.57, 13.18], [-4.44, -12.86, 13.68], [-2.96, 0.0, 14.58], [-4.44, -10.07, 15.47], [-5.91, -12.37, 15.97], [-4.44, -11.47, 16.87], [-5.91, -10.57, 17.77], [-4.44, -12.86, 18.27], [-2.96, 0.0, 19.16], [-4.42, -10.04, 20.1], [-5.88, -12.31, 20.62], [-4.43, -11.41, 21.47], [-5.85, -10.44, 22.35], [-4.52, -12.66, 23.12], [-2.91, -0.09, 23.86], [-4.5, -8.96, 24.92], [-2.96, -12.05, 6.75], [-7.4, -11.55, 7.73], [-2.95, -10.35, 8.51], [-7.39, -12.76, 9.1], [-0.01, -0.03, 9.97], [-7.39, -10.02, 10.86], [-2.96, -12.31, 11.38], [-7.39, -11.47, 12.28], [-2.96, -10.57, 13.18], [-7.39, -12.86, 13.68], [0.0, 0.0, 14.58], [-7.39, -10.07, 15.47], [-2.96, -12.37, 15.97], [-7.39, -11.47, 16.87], [-2.96, -10.57, 17.77], [-7.39, -12.86, 18.27], [0.0, 0.0, 19.16], [-7.39, -10.02, 20.09], [-2.96, -12.33, 20.65], [-7.38, -11.51, 21.53], [-2.98, -10.5, 22.48], [-7.31, -12.74, 22.87], [-0.09, -0.05, 23.62], [-7.23, -10.06, 24.49], [-5.87, -3.34, 43.13], [-5.33, -13.52, 43.65], [-1.43, -0.4, 41.89], [-1.25, -2.47, 41.83], [-6.15, -3.15, 40.11], [-5.38, -13.48, 40.14], [-1.43, -0.4, 38.42], [-1.25, -2.47, 38.42], [-6.16, -3.15, 36.7], [-5.39, -13.48, 36.7], [-1.43, -0.4, 34.98], [-1.25, -2.47, 34.98], [-6.16, -3.15, 33.26], [-5.39, -13.48, 33.26], [-1.43, -0.4, 31.54], [-1.25, -2.47, 31.54], [-6.14, -3.16, 29.86], [-5.4, -13.47, 29.84], [-1.41, -0.38, 28.12], [-1.25, -2.43, 28.17], [-5.8, -3.26, 26.93], [-5.46, -13.41, 26.52], [-4.09, -0.59, 43.13], [-3.56, -10.76, 43.65], [-2.61, -11.41, 41.89], [-8.35, -13.48, 41.83], [-4.38, -0.4, 40.11], [-3.61, -10.73, 40.14], [-2.61, -11.41, 38.42], [-8.35, -13.48, 38.42], [-4.39, -0.4, 36.7], [-3.62, -10.73, 36.7], [-2.61, -11.41, 34.98], [-8.35, -13.48, 34.98], [-4.39, -0.4, 33.26], [-3.62, -10.73, 33.26], [-2.61, -11.41, 31.54], [-8.35, -13.48, 31.54], [-4.38, -0.43, 29.82], [-3.61, -10.74, 29.85], [-2.57, -11.49, 28.15], [-8.33, -13.55, 28.11], [-4.33, -0.56, 26.39], [-3.49, -10.9, 26.46], [-5.28, -11.6, 43.13], [-1.78, -8.01, 43.65], [-6.75, -8.65, 41.89], [-6.58, -10.72, 41.83], [-5.56, -11.41, 40.11], [-1.84, -7.98, 40.14], [-6.75, -8.66, 38.42], [-6.58, -10.73, 38.42], [-5.57, -11.41, 36.7], [-1.84, -7.98, 36.7], [-6.75, -8.66, 34.98], [-6.58, -10.73, 34.98], [-5.57, -11.41, 33.26], [-1.84, -7.98, 33.26], [-6.75, -8.66, 31.54], [-6.58, -10.73, 31.54], [-5.56, -11.39, 29.85], [-1.87, -7.97, 29.81], [-6.84, -8.58, 28.0], [-6.6, -10.66, 28.17], [-5.31, -11.49, 26.9], [-1.96, -7.92, 26.28], [-3.5, -8.85, 43.13], [-5.92, -5.26, 43.65], [-4.97, -5.9, 41.89], [-4.8, -7.97, 41.83], [-3.79, -8.66, 40.11], [-5.98, -5.23, 40.14], [-4.98, -5.91, 38.42], [-4.8, -7.98, 38.42], [-3.79, -8.66, 36.7], [-5.98, -5.23, 36.7], [-4.98, -5.91, 34.98], [-4.8, -7.98, 34.98], [-3.79, -8.66, 33.26], [-5.98, -5.23, 33.26], [-4.98, -5.91, 31.54], [-4.8, -7.98, 31.54], [-3.81, -8.67, 29.79], [-5.96, -5.23, 29.86], [-4.87, -5.95, 28.17], [-4.84, -8.01, 28.07], [-3.86, -8.86, 26.38], [-5.94, -5.19, 26.64], [-1.73, -6.1, 43.13], [-4.15, -2.51, 43.65], [-3.2, -3.15, 41.89], [-3.03, -5.22, 41.83], [-2.01, -5.91, 40.11], [-4.2, -2.48, 40.14], [-3.2, -3.15, 38.42], [-3.03, -5.23, 38.42], [-2.02, -5.91, 36.7], [-4.21, -2.47, 36.7], [-3.2, -3.15, 34.98], [-3.03, -5.23, 34.98], [-2.02, -5.91, 33.26], [-4.21, -2.47, 33.26], [-3.2, -3.15, 31.54], [-3.03, -5.23, 31.54], [-2.0, -5.91, 29.8], [-4.19, -2.49, 29.83], [-3.17, -3.21, 28.1], [-2.96, -5.25, 28.08], [-1.88, -5.86, 26.22], [-4.04, -2.6, 26.34]], "relaxed_positions_A": [[-5.92, -7.46, 6.75], [-4.44, -6.96, 7.73], [-5.91, -5.76, 8.51], [-4.44, -8.17, 9.1], [-5.92, -9.21, 9.97], [-4.44, -5.44, 10.86], [-5.91, -7.72, 11.38], [-4.44, -6.88, 12.28], [-5.91, -5.98, 13.18], [-4.44, -8.28, 13.68], [-5.91, -9.18, 14.58], [-4.44, -5.49, 15.47], [-5.91, -7.78, 15.97], [-4.44, -6.88, 16.87], [-5.91, -5.98, 17.77], [-4.44, -8.28, 18.27], [-5.91, -9.18, 19.16], [-4.45, -5.46, 20.02], [-5.94, -7.75, 20.55], [-4.45, -6.94, 21.48], [-6.0, -5.97, 22.39], [-4.31, -8.25, 22.67], [-5.94, -9.12, 23.67], [-4.38, -5.63, 24.33], [-5.92, -2.87, 6.75], [-4.44, -2.38, 7.73], [-5.91, -1.17, 8.51], [-4.44, -3.58, 9.1], [-5.92, -4.62, 9.97], [-4.44, -0.85, 10.86], [-5.91, -3.14, 11.38], [-4.44, -2.29, 12.28], [-5.91, -1.4, 13.18], [-4.44, -3.69, 13.68], [-5.91, -4.59, 14.58], [-4.44, -0.9, 15.47], [-5.91, -3.19, 15.97], [-4.44, -2.29, 16.87], [-5.91, -1.4, 17.77], [-4.44, -3.69, 18.27], [-5.91, -4.59, 19.16], [-4.43, -0.89, 20.05], [-5.94, -3.19, 20.59], [-4.45, -2.29, 21.49], [-5.9, -1.26, 22.22], [-4.61, -3.53, 23.04], [-5.94, -4.81, 23.88], [-4.64, -0.28, 24.85], [-2.96, -7.46, 6.75], [-7.4, -6.96, 7.73], [-2.95, -5.76, 8.51], [-7.39, -8.17, 9.1], [-2.97, -9.21, 9.97], [-1.48, -5.44, 10.86], [-2.96, -7.72, 11.38], [-1.48, -6.88, 12.28], [-2.96, -5.98, 13.18], [-7.39, -8.28, 13.68], [-2.96, -9.18, 14.58], [-1.48, -5.49, 15.47], [-2.96, -7.78, 15.97], [-1.48, -6.88, 16.87], [-2.96, -5.98, 17.77], [-7.39, -8.28, 18.27], [-2.96, -9.18, 19.16], [-1.47, -5.48, 20.04], [-2.94, -7.74, 20.52], [-1.5, -6.86, 21.38], [-2.95, -5.86, 22.18], [-7.44, -8.11, 23.0], [-2.83, -9.22, 23.86], [-1.81, -5.24, 24.73], [-2.96, -2.87, 6.75], [-1.48, -2.38, 7.73], [-2.95, -1.17, 8.51], [-1.48, -3.58, 9.1], [-2.97, -4.62, 9.97], [-1.48, -0.85, 10.86], [-2.96, -3.14, 11.38], [-1.48, -2.29, 12.28], [-2.96, -1.4, 13.18], [-1.48, -3.69, 13.68], [-2.96, -4.59, 14.58], [-1.48, -0.9, 15.47], [-2.96, -3.19, 15.97], [-1.48, -2.29, 16.87], [-2.96, -1.4, 17.77], [-1.48, -3.69, 18.27], [-2.96, -4.59, 19.16], [-1.49, -0.87, 20.05], [-2.98, -3.2, 20.63], [-1.49, -2.37, 21.53], [-3.04, -1.36, 22.42], [-1.45, -3.58, 22.91], [-3.09, -4.63, 23.53], [-1.38, -1.04, 24.36], [-5.92, -12.05, 6.75], [-4.44, -11.55, 7.73], [-5.91, -10.35, 8.51], [-4.44, -12.76, 9.1], [-2.97, -0.03, 9.97], [-4.44, -10.02, 10.86], [-5.91, -12.31, 11.38], [-4.44, -11.47, 12.28], [-5.91, -10.57, 13.18], [-4.44, -12.86, 13.68], [-2.96, 0.0, 14.58], [-4.44, -10.07, 15.47], [-5.91, -12.37, 15.97], [-4.44, -11.47, 16.87], [-5.91, -10.57, 17.77], [-4.44, -12.86, 18.27], [-2.96, 0.0, 19.16], [-4.42, -10.05, 20.08], [-5.88, -12.33, 20.6], [-4.44, -11.41, 21.47], [-5.86, -10.43, 22.31], [-4.53, -12.67, 23.11], [-2.9, -0.09, 23.87], [-4.52, -8.91, 24.91], [-2.96, -12.05, 6.75], [-7.4, -11.55, 7.73], [-2.95, -10.35, 8.51], [-7.39, -12.76, 9.1], [-0.01, -0.03, 9.97], [-7.39, -10.02, 10.86], [-2.96, -12.31, 11.38], [-7.39, -11.47, 12.28], [-2.96, -10.57, 13.18], [-7.39, -12.86, 13.68], [0.0, 0.0, 14.58], [-7.39, -10.07, 15.47], [-2.96, -12.37, 15.97], [-7.39, -11.47, 16.87], [-2.96, -10.57, 17.77], [-7.39, -12.86, 18.27], [0.0, 0.0, 19.16], [-7.39, -10.04, 20.06], [-2.97, -12.34, 20.63], [-7.38, -11.52, 21.54], [-2.98, -10.53, 22.48], [-7.3, -12.78, 22.83], [-0.08, -0.05, 23.6], [-7.19, -10.1, 24.46], [-5.85, -3.36, 43.12], [-5.31, -13.53, 43.64], [-1.41, -0.41, 41.89], [-1.24, -2.48, 41.82], [-6.14, -3.17, 40.1], [-5.37, -13.5, 40.13], [-1.41, -0.42, 38.41], [-1.23, -2.49, 38.41], [-6.14, -3.17, 36.69], [-5.37, -13.5, 36.69], [-1.41, -0.42, 34.97], [-1.23, -2.49, 34.97], [-6.14, -3.17, 33.25], [-5.37, -13.5, 33.25], [-1.41, -0.42, 31.53], [-1.23, -2.49, 31.53], [-6.12, -3.18, 29.86], [-5.38, -13.48, 29.82], [-1.39, -0.39, 28.11], [-1.25, -2.45, 28.15], [-5.81, -3.26, 26.92], [-5.45, -13.41, 26.46], [-4.08, -0.61, 43.12], [-3.54, -10.78, 43.64], [-2.59, -11.42, 41.89], [-8.33, -13.49, 41.82], [-4.36, -0.42, 40.1], [-3.59, -10.75, 40.13], [-2.59, -11.43, 38.41], [-8.33, -13.5, 38.41], [-4.37, -0.42, 36.69], [-3.6, -10.75, 36.69], [-2.59, -11.43, 34.97], [-8.33, -13.5, 34.97], [-4.37, -0.42, 33.25], [-3.6, -10.75, 33.25], [-2.59, -11.43, 31.53], [-8.33, -13.5, 31.53], [-4.37, -0.43, 29.81], [-3.6, -10.76, 29.82], [-2.57, -11.49, 28.11], [-8.32, -13.55, 28.08], [-4.33, -0.55, 26.39], [-3.5, -10.89, 26.39], [-5.26, -11.62, 43.12], [-1.77, -8.03, 43.64], [-6.73, -8.67, 41.89], [-6.56, -10.74, 41.82], [-5.54, -11.43, 40.1], [-1.82, -8.0, 40.13], [-6.73, -8.68, 38.41], [-6.56, -10.75, 38.41], [-5.55, -11.43, 36.69], [-1.83, -8.0, 36.69], [-6.73, -8.68, 34.97], [-6.56, -10.75, 34.97], [-5.55, -11.43, 33.25], [-1.83, -8.0, 33.25], [-6.73, -8.68, 31.53], [-6.56, -10.75, 31.53], [-5.55, -11.41, 29.84], [-1.85, -7.99, 29.79], [-6.83, -8.6, 27.99], [-6.6, -10.67, 28.14], [-5.33, -11.48, 26.83], [-1.95, -7.92, 26.23], [-3.48, -8.87, 43.12], [-5.91, -5.28, 43.64], [-4.96, -5.92, 41.89], [-4.78, -7.99, 41.82], [-3.77, -8.68, 40.1], [-5.96, -5.24, 40.13], [-4.96, -5.92, 38.41], [-4.78, -8.0, 38.41], [-3.78, -8.68, 36.69], [-5.97, -5.24, 36.69], [-4.96, -5.92, 34.97], [-4.78, -8.0, 34.97], [-3.78, -8.68, 33.25], [-5.97, -5.24, 33.25], [-4.96, -5.92, 31.53], [-4.78, -8.0, 31.53], [-3.8, -8.68, 29.79], [-5.94, -5.25, 29.83], [-4.85, -5.95, 28.14], [-4.84, -8.01, 28.05], [-3.86, -8.83, 26.38], [-5.91, -5.19, 26.56], [-1.71, -6.11, 43.12], [-4.13, -2.52, 43.64], [-3.18, -3.17, 41.89], [-3.01, -5.24, 41.82], [-2.0, -5.92, 40.1], [-4.18, -2.49, 40.13], [-3.18, -3.17, 38.41], [-3.01, -5.24, 38.41], [-2.0, -5.92, 36.69], [-4.19, -2.49, 36.69], [-3.18, -3.17, 34.97], [-3.01, -5.24, 34.97], [-2.0, -5.92, 33.25], [-4.19, -2.49, 33.25], [-3.18, -3.17, 31.53], [-3.01, -5.24, 31.53], [-1.99, -5.92, 29.79], [-4.18, -2.5, 29.81], [-3.16, -3.22, 28.09], [-2.95, -5.26, 28.05], [-1.88, -5.86, 26.22], [-4.05, -2.6, 26.33]], "largest_force_eV_per_A": 0.079}, "run_times": ["structure search with the learned potential PET-MAD and D3 (254 atoms): 357 s on 16 vCPUs (Intel Xeon).", "r²SCAN+rVV10 potentials and edges of a bulk crystal in our DFT code, 2 runs (2 to 6 atoms): 4 s each on 16 vCPUs (AMD EPYC).", "HSE06 band edges of a bulk crystal in our DFT code, 2 runs (2 to 6 atoms): 6 s each on 16 vCPUs (AMD EPYC).", "r²SCAN+rVV10 relaxation of a slab in our DFT code, 3 runs (110 to 254 atoms): 91 to 764 s each on 16 vCPUs (AMD EPYC, Intel Xeon).", "r²SCAN+rVV10 single point of a slab in our DFT code, 3 runs (110 to 254 atoms): 95 to 284 s each on 16 vCPUs (AMD EPYC, Intel Xeon)."]}